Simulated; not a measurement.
{"property": "migration barrier, by several methods", "host": "Ge", "host_structure": "diamond-cubic", "defect": "interstitial Ni", "charge": 0, "unpaired_electrons": 0, "definition": "The highest point of the lowest path that was found on which the guest can travel without end in at least one direction, counted from the defect's lowest form (a form is a relaxed local minimum), at a fixed charge and spin. As for diffusion in equilibrium, the path needn't pass through that form, though a guest that starts there has to get out of it first. The guest may take a host atom's site while that atom stays beside it (within 3.3 Å for the lowest form, unless the path has a lower one, and about 4.7 Å on the way, or 0.3 Å more in the larger cell). It leaves out the energy to form the defect, and any trapping at others. That path is r²SCAN's, for travel in all three dimensions. A rough first look in r²SCAN tried the charges +2, +1 and 0, and set aside +2 and +1, for which it had no lowest form that held its carriers. This one was taken as the only one left. It needn't be the stable one at a given Fermi level.", "in_every_method": "The structures are r²SCAN's, in fixed supercells on the host's r²SCAN lattice, and the other methods' values are at those. A method shares the doubts of those that it builds on. There is no zero-point, thermal or spin–orbit term, and the two functionals have no added dispersion term. The values are for supercells with no spin polarisation, and a state with opposite moments on two parts of the defect can be lower.", "check_against_measurements": "The measured barriers were of guests and vacancies, mostly in silicon, all under 2.1 eV, and none of a halogen. RPA+ and CCSD(T) came no nearer than r²SCAN. The search can miss a lower form or path, which no later method would mend, and a measured barrier can include trapping or be along a harder direction.", "methods": [{"method": "r²SCAN", "program": "dft", "how": "Plane-wave PAW DFT, on the host's r²SCAN lattice, with the supercell fixed and all atoms free. Forms were relaxed from many starts and joined by climbing-image elastic bands, in r²SCAN at 420 eV, in 64 sites with 2×2×2 k-points. The search then went on from its low forms and hops in 216 sites with one mean-value k-point. In all it took 38 relaxations and 13 bands in r²SCAN. r²SCAN's barrier is from single points on the deciding structures, at 520 eV with 2×2×2 k-points. Those runs were made earlier, and aren't among the times below.", "known_error": "It missed 20 measured barriers in covalent semiconductors by 0.11 eV on average (at worst 0.75 too low).", "barrier_eV": 0.33}, {"method": "HSE06", "program": "dft", "how": "r²SCAN's value, plus the change from r²SCAN to HSE06 in self-consistent single points, in 64 sites at 520 eV with 2×2×2 k-points.", "known_error": "It missed 20 measured barriers in covalent semiconductors by 0.14 eV on average (at worst 0.76 too low).", "barrier_eV": 0.31}, {"method": "RPA+ on r²SCAN's orbitals", "program": "dft", "how": "r²SCAN's value, plus the change from r²SCAN to exact exchange with random-phase correlation and a local short-range correction, evaluated once on r²SCAN's orbitals. That is for the whole cell of 64 sites at 500 eV, without the cores' correlation, at the one k-point (½, ½, 0).", "known_error": "It missed 19 measured barriers in covalent semiconductors by 0.11 eV on average (at worst 0.78 too low). Another k-point moved its change by up to 0.24 eV in a test with a small gap, and by 0.03 or less in four others.", "barrier_eV": 0.3, "each_run_with_its_scf": ["34.6 minutes on 32 vCPUs, with 26 GiB", "35.0 minutes on 32 vCPUs, with 26 GiB"]}, {"method": "RPA+ on HSE06's orbitals", "program": "dft", "how": "HSE06's value, plus the change from HSE06 to exact exchange with random-phase correlation and a local short-range correction, evaluated once on HSE06's orbitals. That is for the whole cell of 64 sites at 500 eV, without the cores' correlation, at the one k-point (½, ½, 0).", "known_error": "It missed 20 measured barriers in covalent semiconductors by 0.11 eV on average (at worst 0.77 too low). Other k-points moved its change by up to 0.05 eV in five hops in Si and Ge.", "doubts": ["Some of these results are doubtful; see the notes after them."], "barrier_eV": 0.3, "each_run_with_its_scf": ["43.3 minutes on 32 vCPUs, with 33 GiB", "47.9 minutes on 32 vCPUs, with 34 GiB"], "notes_on_the_results": {"doubts": ["The program warned of gap_may_close, as given below."]}}, {"method": "CCSD(T) embedded in RPA+", "program": "dft", "how": "The value in RPA+ on HSE06's orbitals, plus the change when coupled cluster with singles, doubles and perturbative triples replaces it for a region around the defect, in the same cell and at the same k-point. It keeps about 8 to 11 virtual natural orbitals for each occupied one, with an MP2 correction for more. The rest of the crystal stays in RPA+.", "known_error": "It missed 20 measured barriers in covalent semiconductors by 0.11 eV on average (at worst 0.73 too low). A larger region or more virtual orbitals moved it by up to 0.03 eV in five simple closed-shell hops.", "why_null": "It wasn't run, since a region of whole shells, with all the nearest neighbours of the atoms that change, would have over about 48 occupied orbitals, the limit that was set for these machines' memory.", "barrier_eV": null}], "warnings_in_those_runs": {"gap_may_close": "In an SCF for embedding: The band gap may be spurious or overestimated because this calculation uses exact exchange with too few k-points."}, "structures": {"about": "r²SCAN's places in the smaller cell, in Å, of the atoms near the change, at the minimum and then at the saddle, where like atoms are paired by nearness. The saddle needn't lie beside the minimum, so the arrows needn't show a single hop, and an atom's periodic image may be nearer to the guest than the place that is shown.", "unit_cell_ang": [[5.675, 0.0, 0.0], [0.0, 5.675, 0.0], [0.0, 0.0, 5.675]], "supercell_ang": [[0.0, -11.35, 0.0], [-11.35, 0.0, 0.0], [0.0, 0.0, -11.35]], "atoms": ["Ni 0.00 0.00 0.00 → 0.85 -0.54 -0.35", "Ge 2.17 0.73 0.71 → 2.25 0.86 0.82", "Ge 0.70 -0.70 2.18 → 0.73 -0.66 2.12", "Ge -0.73 -2.17 0.71 → -0.73 -2.12 0.69", "Ge 0.70 2.20 -0.72 → 0.73 2.13 -0.68", "Ge -2.20 -0.70 -0.72 → -2.17 -0.71 -0.72", "Ge -0.73 0.73 -2.19 → -0.70 0.69 -2.11", "Ge 2.10 -2.10 -2.12 → 2.07 -2.09 -2.11", "Ge 3.55 -0.70 -0.72 → 3.51 -0.66 -0.68", "Ge 0.70 -3.55 -0.72 → 0.67 -3.56 -0.72", "Ge 0.70 -0.70 -3.57 → 0.68 -0.70 -3.59"]}, "run_times": ["r²SCAN single point, in the DFT code, 2 runs (65 atoms): 30 to 31 s each on 16 vCPUs (AMD EPYC).", "HSE06 single point, in the DFT code, 2 runs (65 atoms): 201 to 205 s each on 16 vCPUs (AMD EPYC).", "RPA+ single point on r²SCAN's orbitals, in the DFT code, 2 runs (65 atoms): 2,081 to 2,099 s each on 32 vCPUs (AMD EPYC).", "RPA+ single point on HSE06's orbitals, in the DFT code, 2 runs (65 atoms): 2,599 to 2,873 s each on 32 vCPUs (AMD EPYC)."]}